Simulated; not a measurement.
{"material": "P2₁/m PbTi₃O₇(100) on Cmcm Ta₃N₅(001)", "family": "junctions of semiconductors and insulators", "design": {"substrate": "Ta3N5", "film": "PbTi3O7", "fit": 1}, "method": "One abrupt interface between two stoichiometric slabs in vacuum, at 0 K, with the film strained to the substrate. Indices are on the axes of each space group's standard setting. Each crystal was relaxed beforehand in r²SCAN+rVV10 in VASP. The learned potential PET-MAD ranked its faces and endings, and with D3 chose the arrangement, and but for magnetic metals and some other magnets set the film's thinning and inner displacements and each slab's far face, which DFT holds as they are. r²SCAN+rVV10 in our DFT code (PAW, 480 eV, dipole correction) relaxed up to 6 Å on each side of the interface, and the same atoms of each slab alone, for up to three pairs of endings. The values are those of the pair with the highest work of separation less the cost of its two cuts, which is the potential's less what the bare slabs gain in DFT. Band edges are those of the unstrained bulk crystals in HSE06, plus any spin–orbit shift from r²SCAN in VASP, lined up by the atoms' potentials in each slab's middle, and followed to the interface along any field there.", "check_against_measurements": {"summary": "The valence offsets were compared with published measurements on 103 pairs, whatever face was measured, and the conduction offsets on 40, many of them derived from measured gaps. They were 0.91 and 0.93 eV off (root mean square). Half of the valence offsets were within 0.38 eV, but 19 missed by over 1 eV, and the worst by 3.9 eV. Sorted afterwards, those with a face that is said to be made neutral by a partly filled plane, or with a warning of a field, did no better than predicting no change, and those with a gap of over 6 eV were about 1.2 eV off. The work and the dipole are unchecked. About a fifth of the library was added after this comparison: most of its magnets, ordered alloys and semimetals, every crystal of over 24 atoms, and those with Pr, Nd or a noble gas.", "properties": {"valence offset": {"bar": "missed, with a mean error in a change of 0.92 eV, against a bar of 0.35 and 1.76 for predicting no change", "least_change_taken_as_resolved": "0.95 eV"}, "conduction offset": {"bar": "missed, with a mean error in a change of 0.70 eV, against a bar of 0.35 and 1.42 for predicting no change", "least_change_taken_as_resolved": "0.95 eV"}}}, "known_limit": "Our DFT code often warns that a k-mesh, which is shifted off Γ, lacks the crystal's symmetry. For 107 bulk crystals with that warning, the HSE06 gaps were within 0.1 eV of VASP's. Its effect on the slabs is untested.", "warnings": ["Nothing tests how far the two crystals would react in time, or whether this interface could be grown. Other faces, endings or oxygen contents can give very different values."], "caution": "Some of these results are doubtful; see the notes after them.", "substrate": {"formula": "Ta3N5", "space_group": "Cmcm", "lattice_lengths_A": [3.874, 10.24, 10.272], "face": "(001)", "cells_in_the_ending": 1, "outer_planes_before_relaxing": "TaN, N at 0.6 Å, TaN at 2.0 Å", "on_the_relaxed_bare_face": "each element's outermost atom lies at a depth of 0.0 Å for N and 0.2 Å for Ta", "hse06_gap_eV": 2.24, "r2scan_rvv10_gap_without_spin_orbit_coupling_eV": 1.58, "spin_orbit_coupling_included": true, "bare_ionisation_energy_eV": 5.39, "bare_electron_affinity_eV": 3.15}, "film": {"formula": "PbTi3O7", "space_group": "P2_1/m", "lattice_lengths_A": [6.585, 3.808, 10.722], "face": "(100)", "cells_in_the_ending": 1, "outer_planes_before_relaxing": "PbO, O at 1.0 Å, TiO₂ at 1.6 Å, Ti at 2.0 Å (the cut goes through a plane of Pb₂O, and leaves it partly filled, with PbO)", "on_the_relaxed_bare_face": "each element's outermost atom lies at a depth of 0.0 Å for Pb, 0.3 Å for O and 1.7 Å for Ti", "note": "The lattice lengths are the unstrained crystal's, and the bare levels the strained film's.", "hse06_gap_eV": 3.29, "r2scan_rvv10_gap_without_spin_orbit_coupling_eV": 2.32, "spin_orbit_coupling_included": true, "bare_ionisation_energy_eV": 5.6, "bare_electron_affinity_eV": 2.31}, "fit": "1 cell of PbTi₃O₇(100) on 2 of Ta₃N₅(001), with [010] along [100], in 39.7 Å² and 146 atoms; the film is strained by +1.7% and −4.5% in the plane and +1.0% along its normal", "values": {"valence_offset_eV": -1.85, "conduction_offset_eV": -0.8, "work_of_separation_J_per_m2": 1.6, "shortest_distance_across_A": 2.03, "interface_dipole_eV": -1.64, "alignment": "staggered (type II), with the lower conduction edge in PbTi₃O₇ and the higher valence edge in Ta₃N₅"}, "standard_errors": {}, "definitions": {"valence_offset_eV": "The film's valence edge less the substrate's.", "conduction_offset_eV": "The film's conduction edge less the substrate's.", "work_of_separation_J_per_m2": "The energy to part the interface into two relaxed slabs, with the film still strained.", "shortest_distance_across_A": "The shortest distance between an atom of the substrate and one of the film.", "interface_dipole_eV": "How far joining raises the film's levels against the substrate's, from where a common vacuum level puts them."}, "search": ["the learned potential PET-MAD, with D3's dispersion, relaxed 32 placings, and has a work of separation of 1.71 J/m² for this one", "Ta₃N₅ ends, before relaxing and in one cell of its face, in TaN, N at 0.6 Å, TaN at 2.0 Å", "PbTi₃O₇ ends, before relaxing and in one cell of its face, in PbO, O at 1.0 Å, TiO₂ at 1.6 Å, Ti at 2.0 Å (the cut goes through a plane of Pb₂O, and leaves it partly filled, with PbO)"], "other_endings": [], "bonding": "shortest distance across 2.03 Å (O–Ta, the film's atom first); contacts within 1.17 times their covalent radii and 0.7 Å of both atoms' shortest: O–Ta 5.0 per nm² at 2.03–2.08 Å, Pb–N 2.5 per nm² at 2.40 Å", "structure": {"cell_A": [[3.874, 0.0, 0.0], [0.0, 10.24, 0.0], [0.0, 0.0, 60.48]], "symbols": "Ta N N Ta N N N Ta Ta N N Ta N N N Ta Ta N N Ta N N N Ta Ta N N Ta N N N Ta Ta N N Ta N N N Ta Ta N N Ta N N N Ta Ta N N Ta N N N Ta Ta N N Ta N N N Ta Ta N N Ta N N N Ta Ta N N Ta N N N Ta Pb O O O Ti O Ti O O Ti O O Ti O O Ti O Ti O O O Pb Pb O O O Ti O Ti O O Ti O O Ti O O Ti O Ti O O O Pb Pb O O O Ti O Ti O O Ti O O Ti O O Ti O Ti O O O Pb", "substrate_atoms": 80, "positions_from_the_learned_potential_A": [[3.87, 1.46, 7.74], [1.93, 2.02, 7.47], [1.94, 4.82, 8.19], [1.94, 3.24, 9.3], [3.87, 2.51, 9.41], [1.94, 4.66, 10.81], [1.94, 1.99, 11.21], [0.0, 1.38, 11.41], [1.94, 3.75, 12.62], [0.0, 3.16, 12.76], [0.0, 0.48, 13.23], [0.0, 2.02, 14.57], [1.94, 2.69, 14.57], [0.0, 0.48, 15.91], [0.0, 3.16, 16.38], [1.94, 3.75, 16.52], [3.87, 1.37, 17.76], [1.94, 1.96, 17.9], [1.94, 4.64, 18.36], [1.94, 3.1, 19.71], [0.0, 2.43, 19.71], [1.94, 4.64, 21.05], [1.94, 1.96, 21.52], [3.87, 1.37, 21.66], [1.94, 3.75, 22.89], [0.0, 3.16, 23.03], [0.0, 0.48, 23.5], [0.0, 2.02, 24.84], [1.94, 2.69, 24.84], [0.0, 0.48, 26.19], [0.0, 3.16, 26.65], [1.94, 3.75, 26.79], [0.01, 1.35, 28.02], [1.94, 1.96, 28.14], [1.95, 4.66, 28.61], [1.95, 3.14, 30.03], [0.01, 2.48, 29.93], [1.91, 4.61, 31.3], [1.96, 1.85, 31.65], [0.03, 1.4, 31.68], [1.93, 6.58, 7.74], [3.87, 7.14, 7.47], [3.87, 9.94, 8.19], [3.87, 8.36, 9.3], [1.94, 7.63, 9.41], [0.0, 9.78, 10.81], [3.87, 7.11, 11.21], [1.94, 6.5, 11.41], [0.0, 8.87, 12.62], [1.94, 8.28, 12.76], [1.94, 5.6, 13.23], [1.94, 7.14, 14.57], [0.0, 7.81, 14.57], [1.94, 5.6, 15.91], [1.94, 8.28, 16.38], [0.0, 8.87, 16.52], [1.94, 6.49, 17.76], [0.0, 7.08, 17.9], [3.87, 9.76, 18.36], [3.87, 8.22, 19.71], [1.94, 7.55, 19.71], [3.87, 9.76, 21.05], [0.0, 7.08, 21.52], [1.94, 6.49, 21.66], [0.0, 8.87, 22.89], [1.94, 8.28, 23.03], [1.94, 5.6, 23.5], [1.94, 7.14, 24.84], [0.0, 7.81, 24.84], [1.94, 5.6, 26.19], [1.94, 8.28, 26.65], [0.0, 8.87, 26.79], [1.94, 6.49, 28.03], [3.87, 7.09, 28.2], [0.01, 9.76, 28.63], [3.87, 8.2, 30.07], [1.92, 7.54, 30.03], [0.01, 9.79, 31.36], [3.84, 7.0, 31.78], [1.9, 6.34, 31.82], [3.71, 4.56, 53.01], [2.12, 2.81, 52.71], [1.92, 5.49, 52.01], [0.04, 8.13, 51.49], [0.07, 9.83, 51.29], [2.01, 0.05, 51.63], [2.03, 1.99, 51.18], [0.08, 1.65, 50.82], [1.99, 3.58, 50.11], [1.94, 5.49, 50.2], [0.02, 5.73, 50.05], [1.96, 7.39, 49.64], [0.01, 7.59, 49.51], [0.05, 9.58, 49.44], [2.0, 1.32, 48.8], [0.06, 1.06, 48.51], [0.05, 2.96, 48.18], [1.99, 3.31, 48.16], [1.97, 5.09, 48.12], [0.04, 7.43, 47.67], [0.05, 0.54, 46.82], [1.98, 8.56, 46.62], [0.05, 5.43, 46.43], [1.99, 3.2, 46.23], [1.98, 6.6, 45.43], [0.05, 8.95, 44.9], [0.05, 0.48, 44.89], [1.98, 0.82, 44.84], [1.98, 2.78, 44.5], [0.05, 2.44, 44.19], [1.99, 4.46, 43.64], [1.98, 6.38, 43.59], [0.05, 6.61, 43.44], [1.98, 8.27, 43.04], [0.04, 8.5, 42.88], [0.04, 0.18, 42.83], [1.98, 2.2, 42.28], [0.05, 1.86, 41.97], [0.05, 3.81, 41.64], [1.98, 4.15, 41.58], [1.98, 5.93, 41.57], [0.05, 8.28, 41.05], [0.05, 1.44, 40.24], [1.98, 9.45, 40.04], [0.05, 6.32, 39.85], [1.99, 4.1, 39.65], [1.99, 7.42, 38.84], [0.05, 9.77, 38.37], [0.05, 1.32, 38.33], [1.98, 1.72, 38.26], [1.98, 3.6, 37.95], [0.04, 3.34, 37.66], [1.98, 5.32, 36.77], [1.99, 7.24, 37.09], [0.06, 7.35, 36.79], [2.0, 9.0, 36.43], [0.07, 9.33, 36.22], [0.04, 1.0, 36.36], [1.97, 2.89, 35.52], [0.03, 2.48, 35.2], [0.03, 4.39, 34.78], [1.97, 4.82, 34.98], [1.95, 6.21, 33.87], [0.08, 9.2, 34.51], [0.0, 1.69, 33.65], [2.18, 9.13, 33.05]], "relaxed_positions_A": [[3.87, 1.46, 7.74], [1.93, 2.02, 7.47], [1.94, 4.82, 8.19], [1.94, 3.24, 9.3], [3.87, 2.51, 9.41], [1.94, 4.66, 10.81], [1.94, 1.99, 11.21], [0.0, 1.38, 11.41], [1.94, 3.75, 12.62], [0.0, 3.16, 12.76], [0.0, 0.48, 13.23], [0.0, 2.02, 14.57], [1.94, 2.69, 14.57], [0.0, 0.48, 15.91], [0.0, 3.16, 16.38], [1.94, 3.75, 16.52], [3.87, 1.37, 17.76], [1.94, 1.96, 17.9], [1.94, 4.64, 18.36], [1.94, 3.1, 19.71], [0.0, 2.43, 19.71], [1.94, 4.64, 21.05], [1.94, 1.96, 21.52], [3.87, 1.37, 21.66], [1.94, 3.75, 22.89], [0.0, 3.16, 23.03], [0.0, 0.48, 23.5], [0.0, 2.02, 24.84], [1.94, 2.69, 24.84], [0.0, 0.48, 26.19], [0.0, 3.16, 26.65], [1.94, 3.75, 26.79], [0.01, 1.37, 28.0], [1.94, 1.96, 28.16], [1.95, 4.66, 28.61], [1.96, 3.19, 30.02], [0.02, 2.51, 29.92], [1.88, 4.64, 31.35], [1.97, 1.91, 31.68], [0.04, 1.44, 31.66], [1.93, 6.58, 7.74], [3.87, 7.14, 7.47], [3.87, 9.94, 8.19], [3.87, 8.36, 9.3], [1.94, 7.63, 9.41], [0.0, 9.78, 10.81], [3.87, 7.11, 11.21], [1.94, 6.5, 11.41], [0.0, 8.87, 12.62], [1.94, 8.28, 12.76], [1.94, 5.6, 13.23], [1.94, 7.14, 14.57], [0.0, 7.81, 14.57], [1.94, 5.6, 15.91], [1.94, 8.28, 16.38], [0.0, 8.87, 16.52], [1.94, 6.49, 17.76], [0.0, 7.08, 17.9], [3.87, 9.76, 18.36], [3.87, 8.22, 19.71], [1.94, 7.55, 19.71], [3.87, 9.76, 21.05], [0.0, 7.08, 21.52], [1.94, 6.49, 21.66], [0.0, 8.87, 22.89], [1.94, 8.28, 23.03], [1.94, 5.6, 23.5], [1.94, 7.14, 24.84], [0.0, 7.81, 24.84], [1.94, 5.6, 26.19], [1.94, 8.28, 26.65], [0.0, 8.87, 26.79], [1.93, 6.5, 28.01], [3.86, 7.1, 28.2], [0.0, 9.76, 28.63], [3.86, 8.23, 30.04], [1.91, 7.54, 30.03], [0.02, 9.83, 31.32], [3.81, 7.08, 31.83], [1.87, 6.39, 31.83], [3.73, 4.54, 53.0], [2.14, 2.79, 52.7], [1.94, 5.47, 52.0], [0.06, 8.12, 51.48], [0.09, 9.81, 51.28], [2.03, 0.04, 51.62], [2.05, 1.98, 51.17], [0.1, 1.64, 50.81], [2.01, 3.57, 50.1], [1.96, 5.48, 50.19], [0.04, 5.71, 50.04], [1.98, 7.37, 49.64], [0.03, 7.57, 49.5], [0.07, 9.57, 49.43], [2.02, 1.3, 48.79], [0.08, 1.04, 48.5], [0.07, 2.94, 48.17], [2.01, 3.3, 48.15], [1.99, 5.08, 48.11], [0.06, 7.41, 47.66], [0.06, 0.53, 46.81], [2.0, 8.54, 46.62], [0.07, 5.42, 46.42], [2.0, 3.19, 46.22], [2.0, 6.58, 45.42], [0.07, 8.93, 44.89], [0.07, 0.47, 44.88], [2.0, 0.81, 44.83], [2.0, 2.76, 44.49], [0.07, 2.42, 44.18], [2.0, 4.44, 43.63], [2.0, 6.37, 43.58], [0.06, 6.6, 43.43], [2.0, 8.25, 43.03], [0.06, 8.48, 42.87], [0.06, 0.17, 42.82], [2.0, 2.18, 42.27], [0.07, 1.85, 41.96], [0.07, 3.8, 41.63], [2.0, 4.14, 41.57], [2.0, 5.92, 41.56], [0.07, 8.27, 41.04], [0.06, 1.42, 40.23], [2.0, 9.44, 40.03], [0.07, 6.31, 39.84], [2.0, 4.08, 39.64], [2.01, 7.4, 38.86], [0.08, 9.74, 38.4], [0.06, 1.29, 38.28], [2.0, 1.7, 38.25], [2.0, 3.59, 37.92], [0.06, 3.33, 37.65], [2.0, 5.28, 36.78], [2.02, 7.21, 37.09], [0.09, 7.32, 36.82], [2.03, 8.96, 36.45], [0.1, 9.29, 36.22], [0.06, 0.96, 36.36], [1.98, 2.87, 35.55], [0.03, 2.46, 35.19], [0.03, 4.37, 34.77], [1.98, 4.82, 34.94], [1.94, 6.23, 33.91], [0.13, 9.14, 34.52], [0.01, 1.66, 33.67], [2.32, 9.18, 33.0]], "largest_force_eV_per_A": 0.025}, "notes_on_the_results": {"warnings": ["PbTi₃O₇'s bare levels, and so the dipole, are those of its partly filled plane, and may be far from a real surface's. So may the line-up, where the crystals hardly bond.", "The joined cell has rearranged, moving an atom of Pb in PbTi₃O₇ by 1.3 Å, and another search could end elsewhere."]}, "run_times": ["structure search with the learned potential PET-MAD and D3 (146 atoms): 219 s on 16 vCPUs (Intel Xeon).", "r²SCAN+rVV10 potentials and edges of a bulk crystal in our DFT code, 2 runs (16 to 22 atoms): 6 to 18 s each on 16 vCPUs (AMD EPYC).", "HSE06 band edges of a bulk crystal in our DFT code (16 atoms): 13 s on 16 vCPUs (AMD EPYC).", "HSE06 band edges of a bulk crystal in our DFT code (22 atoms): 10 s on 60 vCPUs (AMD EPYC).", "r²SCAN+rVV10 relaxation of a slab in our DFT code, 3 runs (66 to 146 atoms): 48 to 425 s each on 16 vCPUs (AMD EPYC, Intel Xeon).", "r²SCAN+rVV10 single point of a slab in our DFT code, 3 runs (66 to 146 atoms): 24 to 168 s each on 16 vCPUs (AMD EPYC)."]}